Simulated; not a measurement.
{"series": "Paramagnetic interstitials in germanium, at the charge +1", "what_changes": "what is there (a small v is a vacancy)", "about": "These values are gathered from the members' own records, and the series may have further members that aren't given here. A pair of members is compared in the methods that have both. The methods disagree on it if two put it in opposite orders, each by more than any stated margin, and it's otherwise too close to tell if one is within that margin. Signs are counted likewise. A percentage is null where the mean size is within the margin. Agreement between methods doesn't show that they're right.", "quantities": [{"quantity": "the principal hyperfine coupling of ⁷³Ge, for the shell and along the axis where it's largest in HSE06, in MHz", "methods_and_checks": ["These are calculated by DFT in VASP, in HSE06, a dielectric-dependent PBE0, r²SCAN and PBEsol, all at HSE06's static structure, with no spin–orbit coupling. Even in the hybrids, a small isotropic part can be off by tens of per cent or more for that reason, as each record's tests on radicals show. Each cell has one k-point. For the same spin density a coupling goes as 1/S. Against measured couplings, HSE06's median error in size was 7% for nuclei other than transition-metal guests' own, which passed our check, and 39% for those, which missed it: d³ and d⁵ ions were too small, and the d⁷ and d⁸ ions of Co, Ni and Cu too large."], "members": [{"member": "C_i, S = 1/2", "HSE06": -17.2, "DD-PBE0": -18.2, "r²SCAN": -19.2, "PBEsol": -19.7}, {"member": "Co_i, S = 1", "HSE06": -5.11, "DD-PBE0": -5.4, "r²SCAN": -5.22, "PBEsol": -4.91}, {"member": "Cr_i, S = 5/2", "HSE06": 3.79, "DD-PBE0": 3.43, "r²SCAN": 3.21, "PBEsol": 3.08}, {"member": "Fe_i, S = 3/2", "HSE06": -4.59, "DD-PBE0": -4.98, "r²SCAN": -5.04, "PBEsol": -4.86}, {"member": "Ge_i, S = 1/2", "note": "never the lowest charge. In PBEsol this coupling differs between the one k-point and a mesh by 14% of the larger.", "HSE06": -117.0, "DD-PBE0": -93.6, "r²SCAN": -112.0, "PBEsol": -77.6}, {"member": "Mn_i, S = 2", "HSE06": 10.8, "DD-PBE0": 9.06, "r²SCAN": 9.87, "PBEsol": 9.52}, {"member": "Ti_i, S = 3/2", "note": "the PAW file's error in its metal's a is large", "HSE06": -6.43, "DD-PBE0": -6.77, "r²SCAN": -6.98, "PBEsol": -6.73}, {"member": "V_i, S = 2", "HSE06": 5.09, "DD-PBE0": 4.03, "r²SCAN": 4.36}, {"member": "Zn_i, S = 1/2", "note": "its spin is spread widely", "HSE06": -39.8, "DD-PBE0": -36.5, "r²SCAN": -39.8, "PBEsol": -35.1}]}]}